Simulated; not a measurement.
{"formula": "Y9Mg4Ru", "space_group": "P6_3/mmc", "property": "orbital make-up of the electronic states", "method": {"name": "r²SCAN, with Löwdin's projections of the states", "program": "our DFT code", "known_error": "In our tests on 61 crystals, our DFT code and VASP agreed within 0.05 eV on a centre and 1 point on a share nine times in ten, but another choice of orbitals often changes a share by 10 to 60% of itself, and typically moves a centre by 0.1 eV, or by 0.3 for an early metal's d and 0.7 for a metal's p."}, "notes": ["Our DFT code projects the states on free atoms' orbitals, made orthogonal by Löwdin's method, and our own script averages over energy, so counts and shares are approximate.", "A shell's centre is the mean energy of the middle 80% of its filled states, over all its element's atoms, and its marks are the means around their 10% and 90% points. Its count includes its share of the bonds, so a formally empty shell has one too.", "Energies are from the Fermi level, and states are counted down to −12 eV, or −17 for Y 4d. A shell may have gaps between its marks, so its centre is a mean and needn't be a level. Weight in a distant band can pull a mark far out, and the centre too.", "Densities of states are of both spins, and are converged to about 5%, except beside narrow peaks and in dips. Those at the Fermi level are averaged over about 0.1 eV, so beside a steep edge they take in its tail.", "The rest of the states lies in shells that aren't named, such as most elements' outer s, or in no orbital, as between the atoms. Most metals' empty p shells aren't projected on, so their neighbours' counts and shares take in part of that weight.", "The d shell of Y is wide enough to take in part of the neighbours' states, so its weight in the filled states and at the Fermi level can be too high."], "caution": "The crystal's structure or ground state is in some doubt; see the notes after the results.", "values": {"filled_shells": {"Y 4d": {"electrons_per_atom": 2.1, "centre_eV": -1.12, "lower_mark_eV": -2.6, "upper_mark_eV": -0.2}, "Ru 4d": {"electrons_per_atom": 7.6, "centre_eV": -2.19, "lower_mark_eV": -2.6, "upper_mark_eV": -1.3}}, "states_at_the_fermi_level_per_eV_per_atom": 0.85, "mean_states_per_eV_per_atom_in_ranges_from_the_fermi_level": {"−1.5 to 0 eV": 0.87, "−0.3 to 0 eV": 1.03, "0 to 0.3 eV": 0.74, "0 to 1.5 eV": 1.06}, "shares_at_the_fermi_level_percent": {"Y 4d": 71, "Ru 4d": 2, "the rest": 27}, "states_at_the_fermi_level_per_eV_per_atom_of_its_element": {"Y 4d": 0.94, "Ru 4d": 0.25}}, "structure": {"cell": {"a": 9.694, "c": 9.823}, "sites": [["Y", "6h", 0.5419, 0.0838, 0.25], ["Y", "12k", 0.2101, 0.4202, 0.06], ["Mg", "2a", 0, 0, 0], ["Mg", "6h", 0.8929, 0.7858, 0.25], ["Ru", "2c", "1/3", "2/3", 0.25]], "relaxed_in": "r²SCAN", "starting_structure": "a guess, made by putting other elements into another crystal's structure, and relaxing or resizing it with learned potentials"}, "ground_state": {"method": "r²SCAN", "program": "our DFT code", "energy_above_hull_meV_per_atom": 0, "magnetic_order": "ferromagnetic", "kind_of_order_is_decided_in_this_method": false}, "notes_on_the_results": {"notes": ["Within 1.5 eV of the Fermi level the density of states, per eV and atom and averaged over about 0.1 eV, is highest (1.47) at +0.75 eV. Within 1.5 eV of the Fermi level it is lowest (0.59) at −1.45 eV.", "The remaining notes are on the crystal's structure and ground state.", "The magnetic order is undecided, since the lowest states are too close to rank with confidence. DFT often gives a metal weak moments that the real one lacks, so this one's may not be real."]}, "run_times": {"this_property": ["Our DFT code, r²SCAN single point with density of states (28 atoms, 100 k-points, 448-point k-mesh for the density of states, spin-polarised): 3.0 min on 16 vCPUs (Intel Xeon)."]}}